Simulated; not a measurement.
{"capacitor": "A film of polar (Pca2₁) Hf₀.₅Zr₀.₅O₂ (001), 8 cation planes thick, at the polar bulk's lattice, between Nb-ended NbN(111) electrodes, polarised upwards, with one O moved from the film's outermost layer into the electrode at the bottom face", "model": "It's a periodic stack at 0 K, which starts as one domain with abrupt, coherent interfaces, though the search may move their outermost anions. One slab of the electrode joins the film's top to the next image's bottom, which shorts the capacitor. The cell's area is 79.2 Å², each plane has 6 of the film's cations, and the electrodes are strained onto it. The alloy is one ordered arrangement, with the same composition in every layer, so its gap can differ from a random alloy's. Unless a change is named, the film starts stoichiometric, with each face ending in half of a plane of O, one for each outermost cation. Polarisation is counted from the cubic fluorite's, with every O kept between its two planes of cations.", "method": "Plane-wave PAW DFT in VASP 6.6.1 at 520 eV, with 2 irreducible k-points, Gaussian smearing of 0.15 eV and no spin. For each face the learned potential PET-MAD proposed structures, from a basin-hopping search of the registry and the outermost atoms' places, at one orientation of the electrode. Where it found several low ones, they were ranked by three DFT steps each, in a film of 6 cation planes whose middle was held as in the bulk. The whole stack's atoms and its third cell vector were then relaxed in r²SCAN+rVV10, with PET-MAD proposing the steps. Every other method is a single point on that structure. In that relaxed stack PET-MAD tried 18 anions to take, 24 places for the atom and 99 starts in which it takes the site of one of the electrode's own non-metal atoms, which goes to the face. After three DFT steps its best starts had 0.00 eV, 0.15 eV and 0.00 eV over the one that was relaxed in r²SCAN+rVV10, as a neutral cell. The defect repeats every 79 Å² (1.3×10¹⁴ cm⁻²), with its nearest image 5.2 Å away. A defect can trade electrons with the electrodes, and a charged one is then a sheet of charge, which can cost more than a dilute one would. No atom enters or leaves the cell. Where atoms took each other's sites, the defect is given where it ended. The emptied site is carried with the cation planes beside it. The bands' shifts are those of the electrostatic potential at the cations. A barrier is the distance from the Fermi level to the film's band edge, extrapolated to its outermost cations along the straight line of the electrostatic potential at its middle's atoms, whose slope is the field. In a polar (001) fluorite that line is fitted with a tail from each face, which falls to 31% a plane, so its field is the one that the middle would have without the faces' distortions. r²SCAN+rVV10's edges are those of a crystal that repeats the film's middle, on a Γ-centred mesh and without spin–orbit coupling. A layer's offset is null where it lacks a fifth or more of the bulk's anions. The outermost layer has the O on both sides of the outermost cations.", "known_errors": "Against measurements of which electrode takes more oxygen from Hf₀.₅Zr₀.₅O₂, three of four pairs are in the right order, which just misses our mark. TiN rightly comes before RuO₂, Mo and Pt, but W wrongly comes after Pt, by 0.3 eV (9%). Faces of nearly the same energy can have very different barriers, and the search can miss a lower one. Between HfO₂, Hf₀.₅Zr₀.₅O₂ and ZrO₂ on one electrode, beyond the usual shift between those films, 30% of the barriers differed by over 0.25 eV (14% of their mean), and the worst by 2.5 eV, which can reverse the change on switching. So such a difference may come from the face that was found, and not from the film or electrode.", "numerical_checks": "The relaxation took 6 DFT points, and left a largest force of 0.031 eV/Å. A single point with spin, repeated with a tighter tolerance as it hadn't settled, kept some moments, but changed the energy by under 0.005 eV a cell, which is too little to tell whether the stack is magnetic.", "doubts": ["Some of these results are doubtful; see the notes after them."], "the_film's_bulk": {"lattice": "stress-free", "atoms_in_its_cell": 12, "that_cell's_r²SCAN+rVV10_edges_A": [5.245, 5.035, 5.057], "angles_deg": [90.0, 90.0, 90.0], "gaps_eV": {"r²SCAN+rVV10": 4.59, "PBEsol": 4.03, "LDA": 3.97, "RPBE": 4.14, "TASK": 5.33, "HSE06": 5.75}, "the_polar_phase's_r²SCAN+rVV10_polarisation_across_the_film_uC_per_cm2": 54.7, "its_PBEsol_optical_permittivity": 5.22}, "the_electrodes": {"crystal": "rock-salt NbN", "face": "Nb-ended NbN(111)", "r²SCAN+rVV10_bulk_a_b_c_A": [4.403, 4.403, 4.403], "principal_strains_to_fit_the_film_percent": [-2.7, -3.0], "atomic_planes": 7, "atoms_in_its_first_plane": {"Nb": 10}}, "an_exchange_of_atoms": "The moved O has taken the site of one of the electrode's N, which ended 7.8 Å from the emptied site, at a height of -1.4 Å. So the energy is that of this exchange, which can be several eV under that of a vacancy and an interstitial.", "energy_to_make_it_eV": {"r²SCAN+rVV10": 0.6, "PBEsol": 0.58, "LDA": 0.53, "RPBE": 0.58, "the_methods_agree_in_sign": "yes", "PBEsol_on_a_finer_k-mesh": 0.55, "r²SCAN+rVV10_with_spin": 0.62}, "without_the_defect": {"outcome": "It stays polar, with 88% of the bulk's polarisation across its middle.", "r²SCAN+rVV10_barriers_at_the_bottom_and_top_eV": {"for_electrons": [0.95, 0.36], "for_holes": [3.65, 4.24]}, "r²SCAN+rVV10_upward_field_MV_per_cm": -3.3}, "r²SCAN+rVV10_surroundings": {"the_emptied_site": {"height_above_the_bottom_cation_plane_A": -1.54, "its_nearest_atoms_before_A": "Nb 2.16; Nb 2.19; Zr 2.25; Nb 2.25; O 2.57; N 2.67; Hf 2.68; O 2.85", "and_after_A": "Nb 2.09; Nb 2.21; Zr 2.23; Nb 2.26; O 2.49; N 2.58; Hf 2.66; O 2.78"}, "the_moved_or_added_atom": {"height_above_the_bottom_cation_plane_A": -4.22, "its_nearest_atoms_A": "Nb 2.23; Nb 2.29; Nb 2.30; Nb 2.33; Nb 2.38; Nb 2.39; N 2.80; N 2.94", "Bader_charge_e": -1.34, "depth_past_the_electrode's_first_plane_of_metal_A": 1.42}, "electrons_that_the_electrode's_own_atoms_gain_at_the_bottom_and_top_by_Bader": [0.15, 0.01], "cation_planes_from_the_bottom": {"height_A": [0.0, 2.49, 5.03, 7.56, 10.09, 12.62, 15.17, 17.58], "cations'_offset_above_their_layer's_anions_A": [null, 0.25, 0.26, 0.26, 0.26, 0.26, 0.25, null], "that_offset_in_the_bulk_A": [0.29, 0.29, 0.29, 0.29, 0.29, 0.29, 0.29, 0.29], "states_at_the_Fermi_level_per_eV_and_cation": [0.21, 0.018, 0.002, 0.00056, 0.0018, 0.019, 0.048, 0.16], "cations'_mean_Bader_charge_e": [2.32, 2.67, 2.67, 2.67, 2.67, 2.66, 2.64, 2.13], "that_offset_without_the_defect_A": [null, 0.24, 0.26, 0.26, 0.26, 0.26, 0.24, null], "the_defect's_shift_of_the_bands_against_the_Fermi_level_eV": [-0.05, -0.05, -0.06, -0.05, -0.03, -0.02, -0.01, -0.01]}}, "r²SCAN+rVV10_structure": {"formula": "O96Hf24Zr24Nb40N30", "cell_A": [[5.245, 0.0, 0.0], [0.005, 15.105, 0.0], [-1.899, -3.294, 31.105]], "only_these_atoms_are_printed": "those within 4.5 Å of the defect", "the_emptied_site_x_y_z_A": [3.97, 6.84, -1.54], "atoms_x_y_z_A": "Nb 1.51 14.15 -8.16; N 4.93 11.25 -7.10; N 4.90 14.22 -7.05; N 4.99 2.14 -7.03; N 2.28 0.62 -6.88; N 2.24 12.73 -6.74; Nb 3.25 8.11 -5.68; Nb 0.42 6.67 -5.66; Nb 0.41 0.64 -5.64; Nb 3.28 5.25 -5.63; Nb 0.36 12.67 -5.62; Nb 3.32 2.06 -5.59; Nb 3.29 11.29 -5.58; Nb 3.35 14.24 -5.56; N 1.37 8.19 -4.25; N 1.43 5.19 -4.24; N 4.05 9.70 -4.22; O 1.38 14.18 -4.22; N 4.08 3.72 -4.20; N 1.46 2.13 -4.19; N 1.38 11.24 -4.18; N 4.03 6.67 -4.12; N 4.08 0.58 -4.07; N 4.01 12.74 -4.03; Nb 0.51 9.67 -2.91; Nb 3.09 8.19 -2.88; Nb 0.56 6.64 -2.85; Nb 3.27 2.20 -2.83; Nb 0.57 3.63 -2.83; Nb 0.63 0.62 -2.80; Nb 3.13 11.17 -2.80; Nb 3.16 5.19 -2.78; Nb 0.53 12.70 -2.71; Nb 3.20 14.25 -2.66; O 1.35 8.23 -1.58; O 4.02 9.62 -1.56; O 1.39 5.15 -1.51; O 1.36 11.09 -1.45; O 4.02 3.74 -1.43; N 1.43 14.22 -1.42; Hf 5.14 5.00 -0.02; Zr 2.57 7.59 0.03; Hf 5.19 10.18 0.06; O 3.47 5.96 0.74; O 0.83 6.64 0.76; O 4.11 8.64 1.11; O 1.45 9.10 1.12; O 4.10 3.58 1.21; Hf 0.20 7.67 2.46"}, "notes_on_the_results": {"doubts": ["In the capacitor that it's compared with, the bottom electrode's plane 1, counted from the film, slid over the next by 1.7 Å, out of its crystal's stacking.", "In the capacitor that it's compared with, the top electrode's plane 2, counted from the film, rearranged, with atoms 0.8 Å (rms) from its crystal's sites.", "In the capacitor that it's compared with, in PBEsol, LDA and RPBE a band edge at a face is within 0.3 eV of the Fermi level or past it, which may pin those methods there.", "In the capacitor that it's compared with, the top face's electron barrier hardly rises from PBEsol to r²SCAN+rVV10, though the gap does, so electrons in the film probably pin it, and its value with HSE06's edges may be too high.", "Atoms near the defect ended up to 2.6 Å from their sites, so the energy includes their moving, and it may be spread over several sites."]}, "run_times": ["r²SCAN+rVV10 relaxation of the film's bulk crystal in VASP (12 atoms): 974 s on 32 vCPUs (AMD EPYC).", "r²SCAN+rVV10, PBEsol, LDA, RPBE, TASK band edges of the film's bulk crystal in VASP (12 atoms): 110 s on 32 vCPUs (AMD EPYC).", "HSE06 band edges of the film's bulk crystal in VASP (12 atoms): 2,856 s on 32 vCPUs (AMD EPYC).", "r²SCAN+rVV10 Berry phases and PBEsol optical permittivity of the film's bulk crystal in VASP (12 atoms): 1,084 s on 32 vCPUs (AMD EPYC).", "r²SCAN+rVV10 relaxation of an electrode's bulk crystal in VASP (8 atoms): 891 s on 16 vCPUs (AMD EPYC).", "search for an interface's structure with the learned potential PET-MAD, 2 runs (142 atoms): 583 to 966 s each on 32 vCPUs (AMD EPYC).", "first relaxation of a capacitor with the learned potential PET-MAD, 8 runs (178 to 214 atoms): 17 to 33 s each on 8 vCPUs (AMD EPYC).", "r²SCAN+rVV10 relaxation of a capacitor in VASP, with steps from PET-MAD, 14 runs (178 to 214 atoms): 1,569 to 12,118 s each on 32 vCPUs (AMD EPYC, Intel Xeon).", "search for a defect's site with the learned potential PET-MAD, 2 runs (214 atoms): 329 to 360 s each on 32 vCPUs (AMD EPYC, Intel Xeon).", "r²SCAN+rVV10 single point of a capacitor in VASP, with Bader charges by critic2, 2 runs (214 atoms): 1,160 to 2,035 s each on 32 vCPUs (AMD EPYC, Intel Xeon).", "PBEsol, LDA, RPBE single points of a capacitor in VASP, 2 runs (214 atoms): 1,441 to 1,907 s each on 32 vCPUs (AMD EPYC).", "PBEsol single point of a capacitor in VASP, 2 runs (214 atoms): 1,715 to 1,750 s each on 32 vCPUs (AMD EPYC).", "r²SCAN+rVV10 single point of a capacitor with spin in VASP, 2 runs (214 atoms): 3,090 to 4,018 s each on 32 vCPUs (Intel Xeon).", "tighter r²SCAN+rVV10 single point of a capacitor with spin in VASP (214 atoms): 9,933 s on 32 vCPUs (AMD EPYC).", "TASK single point of a capacitor in VASP (214 atoms): 1,406 s on 32 vCPUs (AMD EPYC).", "r²SCAN+rVV10 band edges and Berry phase of a crystal that repeats the film's middle in VASP (12 atoms): 94 s on 32 vCPUs (Intel Xeon)."]}